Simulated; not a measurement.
{"film": "amorphous In–Ga–Zn oxide (In:Ga:Zn = 1:1:4)", "defect": "one H in an oxygen vacancy", "series": "Single H atoms in oxygen vacancies in amorphous In–Ga–Zn oxide (In:Ga:Zn = 1:1:4), from site to site", "method": "Plane-wave PAW DFT in our DFT code, at the one k-point (¼, ¼, ¼) and at the film's own fixed lattice. r²SCAN found the structures, with the middle of a smooth cutoff at 330 eV in the searches and then at 540 eV. HSE06, DD-PBE0 and HISS are single points at those structures, at 510 eV. DD-PBE0 has 1/ε∞ = 0.272 of exact exchange, by the film's calculated ε∞, and HISS is a double range-separated hybrid. An even number of electrons was relaxed without spin, and then tested for a lower magnetic state in r²SCAN, but in the hybrids only at saddles with a narrow gap. \"HSE06, relaxed\" is no single point, but has each structure converged again in HSE06. At each charge DFT relaxed starting structures about the site, and for a full shell that stayed there a learned potential proposed more. The lowest form at the site was taken, which needn't be the lowest in the cell. Where hops were searched, it then settled, step by step, into any lower minimum that it reaches with its electrons kept, either over less than 0.2 eV or, if that minimum is no hop away, by a way no higher than its lowest hop. Values are for the settled form unless they say otherwise. Only forms with the H on metal were searched, and a hydroxyl beside trapped electrons may lie lower. Further electrons count as the defect's if a metal within 4.2 Å of the H has a good share of them, so their trap may be a new bond beside it. Some starts at −1 moved metals or an O by 1 to 3 Å to make room for one, and how fast such a form arises is unknown. The learned potential followed up only the first round of those starts, and only where that gave a new or lower form. A hop moves an O or H by over 1.5 Å to another site, or changes what an H is bonded to. It keeps any trapped electrons at every minimum and saddle on its way, and in r²SCAN has a barrier back of at least 0.15 eV. Its barrier is r²SCAN's highest saddle over the start, with no zero-point energy or correction for images. Where it has several, those within 0.1 eV of that one were tested too, and some lower ones, as where its prefactor is large. Its rate adds the waiting time over any of them that lengthens the wait by a quarter or more in some method. An untested one may still be the slowest. A rate is along that one way, and counts no time in any minimum but the start. A hop's end may fall further. A single hop may be undone, so these aren't the activation energies of diffusion. Climbing-image nudged elastic bands (NEBs) ran towards the likeliest neighbouring minima. A saddle was sought at each hump, and any that converged was relaxed down both sides, until saddles, or NEBs with no hump, joined the two ends, or a few rounds had run. The lowest hops found are given, with each sort of end in turn. Rates are from harmonic transition-state theory with quantum modes and no thermal expansion, times Skodje and Truhlar's tunnelling factor for a parabolic barrier. A prefactor is one saddle's rate divided by exp(−barrier/kT), so it includes the zero-point energy, which the barrier leaves out. Every method's rate has r²SCAN's prefactor, in which any other mode within 15 cm⁻¹ of zero counts as 15. The modes are the whole cell's, at the lower cutoff. Structures and charges are r²SCAN's. In, Ga and Zn count as bonded to O within 2.65, 2.35 and 2.5 Å, and to H within 2.45, 2.2 and 2.25. A bond to O is broken or made if it passes that by 0.15 Å on both sides. Coordinates are in Å from the O, the vacant site, the H or the middle of two H.", "film's_making": "The film is modelled by 6 cubic, periodic and stoichiometric cells of 156 atoms, with no surface and no hydrogen of their own. A learned potential cooled each from a melt, at 10 K/ps from 1,900 to 700 K, at no pressure. 2 more of this film's cells were dropped for beginning to crystallise. r²SCAN relaxed the cells to zero pressure, though a cube keeps a shear stress of about 1 GPa, and aged them: it put a vacancy (neutral, and +2) or a proton at each O, or a hydride beside each metal atom, relaxed, undid that and relaxed again, and kept any form that was over 0.04 eV lower with no O–O or metal–metal bond. A wider search can still find lower ones. A sputtered or ALD film isn't made so, and its structure may differ.", "known_errors": "At 34 sites r²SCAN's search was repeated with twice the effort and another seed. Of their 50 lowest barriers, 37 stayed within 0.05 eV. The rest moved by a median of 24%, and three several-fold, mostly as the defect began in another form. At the full cutoff and with opposite finite differences, 12 hops' r²SCAN prefactors moved by 0.08 of a decade (root mean square; 20%), but the harmonic approximation itself wasn't tested. Converged again in cells eight times as large, in r²SCAN at the lower cutoff, 61 barriers moved by 0.10 eV (root mean square; 12% of their mean), and most where the defect rearranges the film widely. Nine more had saddles whose filled level lay over r²SCAN's conduction edge or within 0.3 eV of it, and at least four of those ionised. Even with their electrons kept at the defect, the nine fell by 25% on average (17% in HSE06 at those structures), and two by over 75%. At the same structures, 31 r²SCAN barriers differed in VASP by 0.05 eV (root mean square; 6%). Against the RPA at the same structures, 36 barriers of defects with H were on average 12% lower in r²SCAN, and 7 to 8% in HSE06 and DD-PBE0, while HISS's scattered by 12%. For 24 of bare vacancies, the root mean square difference was 5% in HSE06 and DD-PBE0, 10% in r²SCAN and 14% in HISS.", "lab_check": "We found no measured barrier or rate that is known to be this defect's, so these values are unchecked. Models of films' anneals and transistors' drift that were built on like calculations have missed their tests against measurements.", "cell": {"atoms": "In12 Ga12 Zn48 O84", "side_Å": 12.51, "film's_density_g/cm³": 5.7}, "site": "cell 6, site 118 (In2Zn2), an O that was chosen at random, apart from its cell's others", "charges": [{"charge": "+1", "start": {"vacant_O_site_in_the_perfect_film": {"its_metals_(and_how_many_O_each_has)": "Zn at 1.97 Å (4 O), Zn at 1.97 Å (5 O), In at 2.08 Å (5 O), In at 2.48 Å (6 O)", "Bader_charge_e": -1.29, "electron's_potential_energy_over_the_mean_at_O_eV": 0.34}, "hydrogen_is": "H on metal", "hydrogen": [{"nearest_O_Å": 2.463, "its_metals": "Zn at 1.86 Å (3 O), Zn at 1.90 Å (4 O), In at 1.90 Å (4 O)", "Bader_charge_e": -0.47}]}, "search": "49 relaxations at neighbouring places, 39 NEBs and 45 saddles", "hops": [{"hop": "from H on metal to a hydroxyl", "saddles_on_the_way": 2, "H_moves_Å": [2.15], "film's_change": {"furthest_move": "Zn by 1.09 Å", "move_over_0.5_Å": "2 Zn, 1 In, 1 Ga and 1 O", "bonds_broken": "1 In–O, 1 Ga–O and 3 Zn–O", "bonds_made": "2 In–O and 1 Ga–O"}, "saddle": {"its_unstable_mode_moves_most": "H", "hydrogen": [{"nearest_O_Å": 1.504, "its_metals": "Zn at 1.70 Å (2 O), Zn at 1.72 Å (2 O)", "Bader_charge_e": -0.1}], "atoms_within_3.5_Å_of_the_moving_H_xyz": "H 0.00 0.00 0.00; O -0.70 -1.12 0.71; Zn -0.43 0.78 -1.44; Zn 0.75 1.24 0.93; Ga 0.31 -2.53 0.21; O -0.60 2.54 1.19; O -0.79 -0.53 -2.85; Zn -1.55 -1.24 2.40; O 0.94 -2.53 -1.56; O 2.01 -2.28 0.90; O 2.18 1.45 2.16; In 2.83 -1.65 -0.98; O -3.24 -0.25 -1.09", "imaginary_wavenumber_cm⁻¹": 953}, "end": {"hydrogen_is": "a hydroxyl", "hydrogen": [{"nearest_O_Å": 0.976, "next_O_Å": 2.99, "between_those_O_Å": 2.92, "nearest_O's_metals": "Ga at 1.85 Å (4 O), Zn at 1.95 Å (4 O)", "Bader_charge_e": 0.54}], "trapped_electrons": {"of_the_highest_filled_level": "Zn with 2 O has 19% (and gains 0.57 e), Zn with 2 O has 19% (and gains 0.61 e)", "closest_of_those_metals": "Zn–Zn at 2.48 Å, against 2.89 in the perfect film"}}, "end_over_the_start_eV": {"r²SCAN": 0.48, "HSE06": 0.53, "DD-PBE0": 0.54, "HISS": 0.69, "HSE06, relaxed": 0.52}, "barrier_eV": {"r²SCAN": 1.35, "HSE06": 1.51, "DD-PBE0": 1.53, "HISS": 1.73, "HSE06, relaxed": 1.5}, "barrier's_range_across_methods": {"eV": 0.39, "percent_of_their_mean": 25}, "repeats": [{"method": "Exact exchange with RPA correlation in our DFT code, on r²SCAN's orbitals, with a screening cutoff of 200 eV and at the same k-point and structures. The program warns of so coarse a mesh, but in one InGaZnO₄ cell a 2×2×2 one moved a level and two barriers by under 0.01 eV (about 1% of a barrier).", "barrier_eV": 1.63}], "zero-point_change_eV": -0.03, "rates": {"100 °C": {"prefactor_THz": 19.0, "log10_of_the_rate_per_second": {"r²SCAN": -4.9, "HSE06": -7.1, "DD-PBE0": -7.4, "HISS": -10.1, "HSE06, relaxed": -7.0}, "range_in_decades": 5.2, "H's_rate_over_D's": 2.2}, "250 °C": {"prefactor_THz": 12.0, "log10_of_the_rate_per_second": {"r²SCAN": 0.1, "HSE06": -1.4, "DD-PBE0": -1.7, "HISS": -3.6, "HSE06, relaxed": -1.4}, "range_in_decades": 3.7, "H's_rate_over_D's": 1.7}, "400 °C": {"prefactor_THz": 10.0, "log10_of_the_rate_per_second": {"r²SCAN": 2.9, "HSE06": 1.7, "DD-PBE0": 1.5, "HISS": 0.0, "HSE06, relaxed": 1.8}, "range_in_decades": 2.9, "H's_rate_over_D's": 1.6}}}, {"hop": "from H on metal to a hydroxyl", "saddles_on_the_way": 1, "H_moves_Å": [2.26], "film's_change": {"furthest_move": "Zn by 0.45 Å", "bonds_broken": "1 Zn–O"}, "saddle": {"its_unstable_mode_moves_most": "H", "hydrogen": [{"nearest_O_Å": 1.527, "its_metals": "Zn at 1.73 Å (4 O), In at 1.95 Å (4 O)", "Bader_charge_e": -0.1}], "atoms_within_3.5_Å_of_the_moving_H_xyz": "H 0.00 0.00 0.00; O -1.16 0.41 -0.90; Zn -0.91 -1.33 0.64; In 1.95 0.08 -0.04; O 1.00 2.14 -0.15; O -0.56 -2.20 -1.09; Zn -0.10 2.27 1.41; O 1.79 0.23 -2.16; In -0.17 2.01 -2.00; O -0.26 0.88 2.77; Zn -2.76 1.05 0.26; Zn 0.83 -0.69 2.89; In -1.22 -0.94 -2.73; O -0.20 -2.33 2.29; O -2.83 -1.73 0.53; O -1.99 2.74 0.80", "imaginary_wavenumber_cm⁻¹": 1186}, "end": {"hydrogen_is": "a hydroxyl", "hydrogen": [{"nearest_O_Å": 0.971, "next_O_Å": 2.28, "between_those_O_Å": 2.81, "nearest_O's_metals": "Zn at 2.19 Å (4 O), In at 2.22 Å (5 O), In at 2.30 Å (5 O)", "Bader_charge_e": 0.51}], "trapped_electrons": {"of_the_highest_filled_level": "In with 4 O has 15% (and gains 0.62 e), Zn with 3 O has 13% (and gains 0.35 e), Zn with 3 O has 7% (and gains 0.21 e)", "closest_of_those_metals": "Zn–Zn at 2.68 Å, against 2.89 in the perfect film"}}, "end_over_the_start_eV": {"r²SCAN": 0.06, "HSE06": -0.03, "DD-PBE0": -0.02, "HISS": 0.06, "HSE06, relaxed": -0.03}, "barrier_eV": {"r²SCAN": 1.39, "HSE06": 1.45, "DD-PBE0": 1.48, "HISS": 1.65, "HSE06, relaxed": 1.45}, "barrier's_range_across_methods": {"eV": 0.26, "percent_of_their_mean": 18}, "zero-point_change_eV": -0.05, "rates": {"100 °C": {"prefactor_THz": 260.0, "log10_of_the_rate_per_second": {"r²SCAN": -4.4, "HSE06": -5.1, "DD-PBE0": -5.6, "HISS": -7.9, "HSE06, relaxed": -5.1}, "range_in_decades": 3.6, "H's_rate_over_D's": 2.8}, "250 °C": {"prefactor_THz": 120.0, "log10_of_the_rate_per_second": {"r²SCAN": 0.7, "HSE06": 0.1, "DD-PBE0": -0.2, "HISS": -1.9, "HSE06, relaxed": 0.1}, "range_in_decades": 2.6, "H's_rate_over_D's": 1.9}, "400 °C": {"prefactor_THz": 90.0, "log10_of_the_rate_per_second": {"r²SCAN": 3.6, "HSE06": 3.1, "DD-PBE0": 2.8, "HISS": 1.6, "HSE06, relaxed": 3.1}, "range_in_decades": 2.0, "H's_rate_over_D's": 1.6}}}, {"hop": "H moves among the metals", "saddles_on_the_way": 2, "H_moves_Å": [3.35], "film's_change": {"furthest_move": "In by 0.97 Å", "move_over_0.5_Å": "2 In and 1 O", "bonds_broken": "1 In–O", "bonds_made": "3 In–O and 1 Zn–O"}, "saddle": {"its_unstable_mode_moves_most": "O", "hydrogen": [{"nearest_O_Å": 2.325, "its_metals": "Zn at 1.71 Å (3 O), Ga at 1.75 Å (4 O), In at 2.42 Å (6 O)", "Bader_charge_e": -0.45}], "moving_O's_metals": "Zn at 1.86 Å (3 O), Ga at 1.90 Å (4 O), Zn at 1.90 Å (4 O)", "atoms_within_3.5_Å_of_the_moving_O_xyz": "O 0.00 0.00 0.00; Zn 0.74 1.64 0.48; Ga 0.31 -1.46 -1.18; Zn -1.47 -0.47 1.11; H -0.96 -0.60 -2.03; O 2.07 -1.70 -0.60; Zn -1.17 1.04 -2.45; O -2.88 0.87 0.91; O -1.13 -0.26 2.95; O -0.33 3.17 0.06; O -0.61 -3.08 -0.76; O 2.42 2.12 1.24", "imaginary_wavenumber_cm⁻¹": 88}, "end": {"hydrogen_is": "H on metal", "hydrogen": [{"nearest_O_Å": 2.298, "its_metals": "Ga at 1.64 Å (4 O), In at 2.08 Å (6 O), Zn at 2.16 Å (4 O)", "Bader_charge_e": -0.46}]}, "end_over_the_start_eV": {"r²SCAN": 1.25, "HSE06": 1.34, "DD-PBE0": 1.35, "HISS": 1.51, "HSE06, relaxed": 1.33}, "barrier_eV": {"r²SCAN": 1.43, "HSE06": 1.5, "DD-PBE0": 1.51, "HISS": 1.6, "HSE06, relaxed": 1.5}, "barrier's_range_across_methods": {"eV": 0.17, "percent_of_their_mean": 11}, "zero-point_change_eV": 0.02, "rates": {"100 °C": {"prefactor_THz": 0.61, "log10_of_the_rate_per_second": {"r²SCAN": -7.6, "HSE06": -8.5, "DD-PBE0": -8.6, "HISS": -9.9, "HSE06, relaxed": -8.5}, "range_in_decades": 2.3, "H's_rate_over_D's": 0.9}, "250 °C": {"prefactor_THz": 0.72, "log10_of_the_rate_per_second": {"r²SCAN": -1.9, "HSE06": -2.6, "DD-PBE0": -2.7, "HISS": -3.6, "HSE06, relaxed": -2.6}, "range_in_decades": 1.7, "H's_rate_over_D's": 0.9}, "400 °C": {"prefactor_THz": 0.77, "log10_of_the_rate_per_second": {"r²SCAN": 1.2, "HSE06": 0.7, "DD-PBE0": 0.6, "HISS": -0.1, "HSE06, relaxed": 0.6}, "range_in_decades": 1.3, "H's_rate_over_D's": 1.0}}}]}], "note_on_the_runs": "A run of rough relaxations has up to four, with the time of all and the steps of the longest.", "run_times": ["rough r²SCAN relaxations of a search, in our DFT code, 16 runs (156 atoms): 293 to 521 s each on 8 vCPUs (AMD EPYC, Intel Xeon).", "rough r²SCAN bands, with their saddles and descents, in our DFT code, 39 runs (156 atoms): 157 to 1,515 s each on 8 vCPUs (AMD EPYC, Intel Xeon).", "r²SCAN saddle search and single point, in our DFT code, 3 runs (156 atoms): 290 to 333 s each on 8 vCPUs (AMD EPYC).", "single points in HSE06, DD-PBE0, HISS, with the search for lower states, in our DFT code, 6 runs (156 atoms): 36 to 58 s each on one H200.", "HSE06 saddle search and single point, in our DFT code, 3 runs (156 atoms): 25 to 34 s each on one H200.", "r²SCAN relaxation and single point, in our DFT code, 3 runs (156 atoms): 233 to 270 s each on 8 vCPUs (AMD EPYC).", "HSE06 relaxation and single point, in our DFT code, 3 runs (156 atoms): 21 to 24 s each on one H200.", "the whole cell's rough r²SCAN force constants, by finite differences, in our DFT code, 4 runs (156 atoms): 145 to 171 s each on one H200.", "single point with r²SCAN, then the RPA, in our DFT code, 2 runs (156 atoms): 71 to 76 s each on one H200."]}